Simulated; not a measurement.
{"formula": "Ir2Al5", "space_group": "P6_3/mmc", "property": "plasma frequency and Fermi velocity", "method": {"name": "r²SCAN", "program": "The DFT code and BoltzTraP2 26.3.1", "known_error": "In our tests on 28 metals, its plasma frequencies missed the measured ones by 13% in the median and were mostly too high, most of all in the magnets Fe and FeSn, at 1.7 and 2.6 times the measured."}, "notes": ["BoltzTraP2 interpolated the bands from 672 irreducible k-points. The sums over the Fermi surface are at 300 K, without spin–orbit coupling. The plasma frequency is Drude's, unscreened. All electrons are taken to have one mean free path λ, which isn't calculated. Correlations that make electrons heavier are left out."], "values": {"plasma_frequency_eV": 2.12, "rms_fermi_velocity_1e5_m_per_s": 5.64, "resistivity_times_mean_free_path_1e-16_ohm_m2": 63.8, "lowest_plasma_frequency_eV": 1.63, "highest_plasma_frequency_eV": 2.32, "resistivity_times_mean_free_path_along_best_axis_1e-16_ohm_m2": 56.5, "resistivity_times_mean_free_path_along_worst_axis_1e-16_ohm_m2": 85.9}, "structure": {"cell": {"a": 7.978, "c": 7.836}, "sites": [["Ir", "2c", "1/3", "2/3", 0.25], ["Ir", "6h", 0.8683, 0.7366, 0.25], ["Al", "2a", 0, 0, 0], ["Al", "6h", 0.5252, 0.0504, 0.25], ["Al", "12k", 0.1891, 0.3782, 0.0636]], "relaxed_in": "r²SCAN", "starting_structure": "a guess, made by putting other elements into another crystal's structure, and relaxing or resizing it with learned potentials"}, "ground_state": {"method": "r²SCAN", "program": "dft", "energy_above_hull_meV_per_atom": 0, "magnetic_order": "none"}, "notes_on_the_results": {"notes": ["The plasma frequency is 2.32 eV in the ab plane and 1.63 along c, with a root mean square of 2.12. On their own k-mesh, these sums have 0.083 states per eV and atom at the Fermi level.", "The resistivity times λ is 56.5 × 10⁻¹⁶ Ω m² in the ab plane and 85.9 along c, with a harmonic mean of 63.8."]}, "run_times": {"this_property": ["r²SCAN single point with band energies, 9 runs (28 atoms, 5×5×5 k-mesh): from 10 s (bands at 28 k-points) to 55 s (bands at 672 k-points) on 16 vCPUs (AMD EPYC), summing to 4.6 min.", "BoltzTraP2, band interpolation and Boltzmann transport, 5 runs (28 atoms, 6 bands): from 3 s (133 irreducible k-points) to 6 s (672 irreducible k-points) on 4 vCPUs (AMD EPYC), summing to 22 s.", "Together these used 75 vCPU-minutes."]}}